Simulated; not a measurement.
{"material": "Fm-3m ErSb(100) on P6₃/m Ba₄Ta₂O₉(0001)", "family": "metals on semiconductors and insulators", "design": {"substrate": "Ba4Ta2O9", "film": "ErSb", "fit": 1}, "method": "One abrupt interface between two stoichiometric slabs in vacuum, at 0 K, with the film strained to the substrate. Indices are on the axes of each space group's standard setting. Each crystal was relaxed beforehand in r²SCAN+rVV10 in VASP. The learned potential PET-MAD ranked its faces and endings, and with D3 chose the arrangement, and but for magnetic metals and some other magnets set the film's thinning and inner displacements and each slab's far face, which DFT holds as they are. r²SCAN+rVV10 in our DFT code (PAW, 480 eV, dipole correction) relaxed up to 6 Å on each side of the interface, and the same atoms of each slab alone, for up to three pairs of endings. The values are those of the pair with the highest work of separation less the cost of its two cuts, which is the potential's less what the bare slabs gain in DFT. Band edges are those of the unstrained bulk crystals in HSE06, plus any spin–orbit shift from r²SCAN in VASP, lined up by the atoms' potentials in each slab's middle, and followed to the interface along any field there.", "check_against_measurements": {"summary": "The barriers were compared with published measurements on 249 pairs, whatever face was measured and with a pair's two barriers related by its measured gap, and were 0.45 eV off for electrons and 0.53 for holes (root mean square), with the largest misses on wide gaps. Their differences between two substrates under one metal beat predicting none, though for electrons only narrowly without the gaps of over 5 eV, but those between two metals on one substrate didn't: they were 0.44 eV off against 0.38, though 70% of those measured at 0.2 eV or more had the right sign. The works were compared with those of 62 pairs, mostly from liquid drops on ceramics or glass and then raised by 28% (the median by which the solid metals' calculated surface energies exceed their liquids' measured surface tensions), and were 0.76 J/m² too high on average, most of all on nitrides, SiC and diamond, and their differences were worse than predicting none (1.04 against 0.54 J/m²). The dipole is unchecked. Where two metals' barriers were calculated to differ by 0.65 eV or more, the measured difference was typically a third of that, so a ranking of metals is the calculation's, and may not hold in real contacts. The 25 electron barriers that were calculated at 0.6 eV or less, with 1.5 eV or more for holes, were 0.5 eV too low on average. About a fifth of the library was added after this comparison: most of its magnets, ordered alloys and semimetals, every crystal of over 24 atoms, and those with Pr, Nd or a noble gas. Eleven electron barriers with those metals, seven of them Cr's, were then 0.77 eV off, or 0.43 without Cr on BN, which was 2.2 eV too low. Three more were stopped unfinished.", "properties": {"electron barrier": {"bar": "missed, with an error in a change of substrate of 0.63 eV, against a bar of 0.40 and 1.31 for predicting no change", "least_change_taken_as_resolved": "0.65 eV"}, "hole barrier": {"bar": "missed, with an error in a change of substrate of 0.80 eV, against a bar of 0.40 and 1.71 for predicting no change", "least_change_taken_as_resolved": "0.8 eV"}}, "failed": {"a barrier's change between two metals on one substrate": "an error of 0.44 eV, against a bar of 0.40 and 0.38 for predicting no change", "work of separation": "an error in a change of 1.04 J/m², against a bar of 0.45 and 0.54 for predicting no change"}}, "known_limit": "Against measurements of liquid metals on crystals with a gap, this method's works of separation did worse than predicting no change. They are those of ideal, clean faces, and can be many times the measured ones, above all on diamond, SiC and nitrides. Where our DFT code holds a lanthanide's 4f shell in the core, it uses pslibrary's PAW files with an added f projector. That projector was set by agreement with VASP, so a repeat in VASP isn't wholly independent.", "warnings": ["The 4f electrons of Er are held in the core, as for a trivalent atom, by pslibrary's PAW files with an added f projector that was set by agreement with VASP.", "Only those faces of Ba₄Ta₂O₉ that have small cells were tried, so it may have one of lower energy.", "Nothing tests how far the two crystals would react in time, or whether this interface could be grown. Other faces, endings or oxygen contents can give very different values."], "caution": "Some of these results are doubtful; see the notes after them.", "substrate": {"formula": "Ba4Ta2O9", "space_group": "P6_3/m", "lattice_lengths_A": [6.069, 6.069, 16.417], "face": "(0001)", "cells_in_the_ending": 2, "outer_planes_before_relaxing": "Ba, O₆ at 1.8 Å, Ba₂ at 2.2 Å, Ta₂ at 2.6 Å", "on_the_relaxed_bare_face": "each element's outermost atom lies at a depth of 0.0 Å for Ba, 1.3 Å for O and 2.3 Å for Ta", "hse06_gap_eV": 5.6, "r2scan_rvv10_gap_without_spin_orbit_coupling_eV": 4.56, "spin_orbit_coupling_included": true, "bare_ionisation_energy_eV": 4.29, "bare_electron_affinity_eV": -1.31}, "film": {"formula": "ErSb", "space_group": "Fm-3m", "lattice_lengths_A": [6.12, 6.12, 6.12], "face": "(100)", "cells_in_the_ending": 1, "outer_planes_before_relaxing": "ErSb, ErSb at 3.1 Å", "on_the_relaxed_bare_face": "each element's outermost atom lies at a depth of 0.0 Å for Sb and 0.3 Å for Er", "note": "The lattice lengths are the unstrained crystal's, and the bare levels the strained film's.", "bare_work_function_eV": 4.12}, "fit": "10 cells of ErSb(100) on 6 of Ba₄Ta₂O₉(0001), with [001] along [1-210], in 191.4 Å² and 350 atoms; the film is strained by +3.1% and −0.8% in the plane and +0.0% along its normal", "values": {"electron_barrier_eV": 4.74, "hole_barrier_eV": 0.86, "work_of_separation_J_per_m2": 0.21, "shortest_distance_across_A": 3.59, "interface_dipole_eV": 0.69}, "standard_errors": {}, "definitions": {"electron_barrier_eV": "The substrate's conduction edge less the Fermi level.", "hole_barrier_eV": "The Fermi level less the substrate's valence edge.", "work_of_separation_J_per_m2": "The energy to part the interface into two relaxed slabs, with the film still strained.", "shortest_distance_across_A": "The shortest distance between an atom of the substrate and one of the film.", "interface_dipole_eV": "How far joining raises the film's levels against the substrate's, from where a common vacuum level puts them."}, "search": ["the learned potential PET-MAD, with D3's dispersion, relaxed 32 placings, and has a work of separation of 0.29 J/m² for this one", "Ba₄Ta₂O₉(0001) is made neutral by a partly filled outer plane, and ends, before relaxing and in 2 cells of its face, in Ba, O₆ at 1.8 Å, Ba₂ at 2.2 Å, Ta₂ at 2.6 Å", "ErSb ends, before relaxing and in one cell of its face, in ErSb, ErSb at 3.1 Å", "the potential has no spin, and was given Y in place of Er"], "other_endings": [], "bonding": "shortest distance across 3.59 Å (Sb–Ba, the film's atom first); contacts within 1.17 times their covalent radii and 0.7 Å of both atoms' shortest: Sb–Ba 2.1 per nm² at 3.59–3.81 Å, Er–Ba 2.1 per nm² at 3.83–4.10 Å", "structure": {"cell_A": [[6.069, 10.513, 0.0], [-12.139, 10.513, 0.0], [0.0, 0.0, 50.4]], "symbols": "Ba O O O O O O Ba Ba Ta Ta Ba O O O Ba O O O Ta Ta Ba Ba O O O O O O Ba Ba O O O O O O Ba Ba Ta Ta Ba O O O Ba O O O Ta Ta Ba Ba O O O O O O Ba Ba O O O O O O Ba Ba Ta Ta Ba O O O Ba O O O Ta Ta Ba Ba O O O O O O Ba Ba O O O O O O Ba Ba Ta Ta Ba O O O Ba O O O Ta Ta Ba Ba O O O O O O Ba Ba O O O O O O Ba Ba Ta Ta Ba O O O Ba O O O Ta Ta Ba Ba O O O O O O Ba Ba O O O O O O Ba Ba Ta Ta Ba O O O Ba O O O Ta Ta Ba Ba O O O O O O Ba Ba O O O O O O Ba Ba Ta Ta Ba O O O Ba O O O Ta Ta Ba Ba O O O O O O Ba Ba O O O O O O Ba Ba Ta Ta Ba O O O Ba O O O Ta Ta Ba Ba O O O O O O Ba Ba O O O O O O Ba Ba Ta Ta Ba O O O Ba O O O Ta Ta Ba Ba O O O O O O Ba Er Sb Er Sb Er Sb Er Sb Er Sb Er Sb Er Sb Er Sb Er Sb Er Sb Er Sb Er Sb Er Sb Er Sb Er Sb Er Sb Er Sb Er Sb Er Sb Er Sb Er Sb Er Sb Er Sb Er Sb Er Sb Er Sb Er Sb Er Sb Er Sb Er Sb Er Sb Er Sb Er Sb Er Sb Er Sb Er Sb Er Sb Er Sb Er Sb Er Sb", "substrate_atoms": 270, "positions_from_the_learned_potential_A": [[-6.03, 10.47, 6.89], [-7.34, 9.13, 8.37], [-10.13, 10.03, 8.21], [-3.46, 17.69, 8.4], [-4.52, 14.54, 8.42], [-1.31, 15.05, 8.46], [-0.36, 12.27, 8.37], [-3.04, 12.43, 8.85], [-6.03, 17.32, 8.72], [-9.05, 8.76, 9.21], [-6.09, 13.98, 9.23], [-6.07, 10.51, 10.8], [-4.47, 18.82, 10.67], [-8.79, 10.29, 10.71], [-7.92, 7.77, 10.7], [-3.03, 15.78, 10.55], [-1.46, 13.44, 10.75], [-5.81, 15.51, 10.71], [-4.89, 12.98, 10.74], [-9.1, 8.76, 12.2], [-6.07, 14.02, 12.2], [-3.03, 12.26, 12.65], [-6.07, 17.52, 12.65], [-3.45, 17.63, 13.04], [-7.47, 9.22, 13.04], [-10.32, 9.94, 13.04], [-0.42, 12.37, 13.04], [-4.44, 14.48, 13.04], [-1.21, 15.2, 13.04], [-6.07, 10.51, 14.82], [-3.03, 15.77, 14.82], [-2.62, 13.91, 16.59], [-4.66, 11.8, 16.59], [-1.82, 11.08, 16.59], [-5.65, 19.16, 16.59], [-1.63, 17.06, 16.59], [-4.85, 16.34, 16.59], [-9.1, 8.76, 16.99], [-6.07, 14.02, 16.99], [-3.03, 12.26, 17.44], [-6.07, 17.52, 17.44], [-6.07, 10.51, 18.92], [-1.58, 12.77, 18.92], [-3.32, 10.75, 18.92], [-4.2, 13.27, 18.92], [-3.03, 15.77, 18.92], [-4.61, 18.03, 18.92], [-0.29, 16.0, 18.92], [-7.24, 8.02, 18.92], [-3.03, 12.26, 20.41], [-6.07, 17.52, 20.41], [-9.1, 8.76, 20.86], [-6.07, 14.02, 20.86], [-4.66, 11.8, 21.25], [-1.82, 11.08, 21.25], [-2.62, 13.91, 21.25], [-1.63, 17.06, 21.25], [-4.85, 16.34, 21.25], [-5.65, 19.16, 21.25], [-6.07, 10.51, 23.03], [-3.03, 15.77, 23.03], [-7.47, 9.22, 24.8], [-10.32, 9.94, 24.8], [-3.45, 17.63, 24.8], [-4.44, 14.48, 24.8], [-1.21, 15.2, 24.8], [-0.42, 12.37, 24.8], [-3.03, 12.26, 25.2], [-6.07, 17.52, 25.2], [-9.11, 8.76, 25.65], [-6.07, 14.01, 25.67], [-6.08, 10.52, 27.32], [-4.51, 18.71, 27.09], [-8.85, 10.25, 27.14], [-7.93, 7.73, 27.11], [-3.04, 15.75, 27.08], [-1.44, 13.55, 27.14], [-5.75, 15.54, 27.12], [-4.91, 13.0, 27.14], [-9.13, 8.72, 28.62], [-6.04, 14.01, 28.64], [-3.05, 12.04, 29.22], [-6.08, 17.7, 29.02], [-3.43, 17.52, 29.44], [-7.56, 9.25, 29.45], [-10.43, 9.78, 29.41], [-0.5, 12.42, 29.43], [-4.35, 14.35, 29.47], [-1.08, 15.29, 29.54], [-3.01, 15.72, 30.96], [-6.03, 20.98, 6.89], [4.8, 9.13, 8.37], [2.01, 10.03, 8.21], [2.61, 7.18, 8.4], [1.55, 4.03, 8.42], [-7.38, 15.05, 8.46], [-6.43, 12.27, 8.37], [-9.11, 12.43, 8.85], [0.04, 6.81, 8.72], [3.09, 8.76, 9.21], [-0.02, 3.47, 9.23], [6.07, 10.51, 10.8], [1.6, 8.31, 10.67], [3.35, 10.29, 10.71], [4.21, 7.77, 10.7], [-9.1, 15.78, 10.55], [-7.53, 13.44, 10.75], [0.26, 5.0, 10.71], [1.18, 2.47, 10.74], [3.03, 8.76, 12.2], [-0.0, 3.5, 12.2], [-9.1, 12.26, 12.65], [-0.0, 7.01, 12.65], [2.62, 7.12, 13.04], [4.66, 9.22, 13.04], [1.82, 9.94, 13.04], [-6.48, 12.37, 13.04], [1.63, 3.97, 13.04], [-7.28, 15.2, 13.04], [0.0, 0.0, 14.82], [3.03, 5.26, 14.82], [-8.69, 13.91, 16.59], [-10.73, 11.8, 16.59], [-7.89, 11.08, 16.59], [0.42, 8.65, 16.59], [-7.7, 17.06, 16.59], [1.21, 5.83, 16.59], [3.03, 8.76, 16.99], [-0.0, 3.5, 16.99], [-9.1, 12.26, 17.44], [-0.0, 7.01, 17.44], [0.0, 0.0, 18.92], [-7.64, 12.77, 18.92], [-9.39, 10.75, 18.92], [-10.27, 13.27, 18.92], [3.03, 5.26, 18.92], [1.46, 7.52, 18.92], [-6.36, 16.0, 18.92], [-7.24, 18.53, 18.92], [-9.1, 12.26, 20.41], [-0.0, 7.01, 20.41], [3.03, 8.76, 20.86], [-0.0, 3.5, 20.86], [-10.73, 11.8, 21.25], [-7.89, 11.08, 21.25], [-8.69, 13.91, 21.25], [-7.7, 17.06, 21.25], [1.21, 5.83, 21.25], [0.42, 8.65, 21.25], [0.0, 0.0, 23.03], [3.03, 5.26, 23.03], [4.66, 9.22, 24.8], [1.82, 9.94, 24.8], [2.62, 7.12, 24.8], [1.63, 3.97, 24.8], [-7.28, 15.2, 24.8], [-6.48, 12.37, 24.8], [-9.1, 12.26, 25.2], [-0.0, 7.01, 25.2], [3.03, 8.77, 25.65], [0.0, 3.5, 25.67], [0.01, 0.02, 27.32], [1.57, 8.22, 27.1], [3.3, 10.28, 27.11], [4.21, 7.74, 27.11], [-9.1, 15.77, 27.07], [-7.51, 13.55, 27.15], [0.32, 5.04, 27.12], [1.18, 2.51, 27.13], [3.01, 8.77, 28.62], [0.07, 3.53, 28.65], [-9.1, 12.05, 29.2], [0.01, 7.21, 29.09], [2.66, 7.07, 29.47], [4.59, 9.32, 29.41], [1.73, 9.87, 29.38], [-6.56, 12.44, 29.46], [1.79, 3.9, 29.43], [-7.13, 15.32, 29.52], [-9.03, 15.73, 30.95], [0.04, 10.47, 6.89], [-1.27, 9.13, 8.37], [-4.06, 10.03, 8.21], [-3.46, 7.18, 8.4], [-4.52, 4.03, 8.42], [-1.31, 4.54, 8.46], [-0.36, 1.76, 8.37], [3.03, 12.43, 8.85], [-6.03, 6.81, 8.72], [-2.98, 8.76, 9.21], [-0.02, 13.98, 9.23], [-0.0, 10.51, 10.8], [-4.47, 8.31, 10.67], [-2.72, 10.29, 10.71], [-1.85, 7.77, 10.7], [-3.03, 5.26, 10.55], [-1.46, 2.93, 10.75], [0.26, 15.51, 10.71], [1.18, 12.98, 10.74], [-3.03, 8.76, 12.2], [-0.0, 14.02, 12.2], [3.03, 12.26, 12.65], [-6.07, 7.01, 12.65], [-3.45, 7.12, 13.04], [-1.4, 9.22, 13.04], [-4.25, 9.94, 13.04], [-0.42, 1.86, 13.04], [-4.44, 3.97, 13.04], [-1.21, 4.69, 13.04], [-0.0, 10.51, 14.82], [-3.03, 5.26, 14.82], [-2.62, 3.39, 16.59], [1.4, 11.8, 16.59], [4.25, 11.08, 16.59], [-5.65, 8.65, 16.59], [-1.63, 6.55, 16.59], [-4.85, 5.83, 16.59], [-3.03, 8.76, 16.99], [-0.0, 14.02, 16.99], [3.03, 12.26, 17.44], [-6.07, 7.01, 17.44], [-0.0, 10.51, 18.92], [-1.58, 2.26, 18.92], [2.74, 10.75, 18.92], [1.87, 13.27, 18.92], [-3.03, 5.26, 18.92], [-4.61, 7.52, 18.92], [-0.29, 5.49, 18.92], [-1.17, 8.02, 18.92], [3.03, 12.26, 20.41], [-6.07, 7.01, 20.41], [-3.03, 8.76, 20.86], [-0.0, 14.02, 20.86], [1.4, 11.8, 21.25], [4.25, 11.08, 21.25], [-2.62, 3.39, 21.25], [-1.63, 6.55, 21.25], [-4.85, 5.83, 21.25], [-5.65, 8.65, 21.25], [-0.0, 10.51, 23.03], [-3.03, 5.26, 23.03], [-1.4, 9.22, 24.8], [-4.25, 9.94, 24.8], [-3.45, 7.12, 24.8], [-4.44, 3.97, 24.8], [-1.21, 4.69, 24.8], [-0.42, 1.86, 24.8], [3.03, 12.26, 25.2], [-6.07, 7.01, 25.2], [-3.04, 8.76, 25.65], [-0.0, 14.02, 25.67], [-0.01, 10.54, 27.32], [-4.51, 8.19, 27.08], [-2.79, 10.26, 27.14], [-1.86, 7.74, 27.11], [-3.04, 5.26, 27.06], [-1.43, 3.05, 27.18], [-5.75, 5.03, 27.13], [1.17, 13.02, 27.15], [-3.07, 8.72, 28.62], [0.02, 14.0, 28.65], [3.11, 12.1, 29.17], [-6.08, 7.15, 29.02], [-3.42, 6.99, 29.4], [-1.53, 9.27, 29.48], [-4.39, 9.77, 29.39], [-0.38, 1.94, 29.47], [-4.36, 3.84, 29.51], [-1.0, 4.81, 29.6], [-2.98, 5.19, 30.96], [-0.5, 12.54, 43.26], [-5.05, 4.66, 43.51], [-5.05, 4.66, 40.35], [-0.5, 12.54, 40.27], [-0.49, 12.53, 37.16], [-5.05, 4.66, 37.32], [-5.12, 4.65, 34.39], [-0.52, 12.55, 33.98], [4.96, 9.39, 43.26], [0.41, 1.51, 43.51], [0.41, 1.5, 40.35], [4.97, 9.39, 40.27], [4.97, 9.41, 37.16], [0.42, 1.51, 37.25], [0.4, 1.52, 34.23], [4.94, 9.42, 33.99], [0.71, 8.34, 43.26], [2.23, 10.97, 43.51], [2.23, 10.97, 40.35], [0.72, 8.34, 40.27], [0.71, 8.35, 37.15], [2.23, 10.97, 37.25], [2.2, 10.96, 34.23], [0.73, 8.29, 33.94], [-3.53, 7.29, 43.26], [-2.02, 9.92, 43.51], [-2.01, 9.91, 40.35], [-3.53, 7.29, 40.27], [-3.54, 7.29, 37.16], [-2.01, 9.91, 37.24], [-2.0, 9.88, 34.21], [-3.54, 7.25, 33.99], [-5.96, 15.7, 43.26], [-4.44, 18.33, 43.51], [-4.44, 18.32, 40.35], [-5.96, 15.7, 40.27], [-5.95, 15.71, 37.15], [-4.45, 18.34, 37.28], [-4.48, 18.4, 34.29], [-5.95, 15.72, 33.89], [1.93, 4.13, 43.26], [3.45, 6.76, 43.51], [3.45, 6.76, 40.35], [1.93, 4.13, 40.27], [1.95, 4.13, 37.21], [3.46, 6.77, 37.33], [3.47, 6.81, 34.41], [1.96, 4.13, 34.11], [-2.32, 3.08, 43.26], [-0.8, 5.71, 43.51], [-0.8, 5.71, 40.35], [-2.32, 3.08, 40.27], [-2.31, 3.07, 37.16], [-0.8, 5.71, 37.32], [-0.76, 5.69, 34.38], [-2.34, 3.09, 33.98], [-4.75, 11.49, 43.26], [-3.23, 14.12, 43.51], [-3.23, 14.12, 40.35], [-4.75, 11.49, 40.27], [-4.73, 11.48, 37.16], [-3.23, 14.13, 37.33], [-3.23, 14.09, 34.41], [-4.7, 11.48, 33.98], [-9.0, 10.44, 43.26], [-7.48, 13.07, 43.51], [-7.48, 13.07, 40.35], [-8.99, 10.44, 40.27], [-8.99, 10.45, 37.14], [-7.46, 13.08, 37.28], [-7.41, 13.05, 34.3], [-8.99, 10.48, 33.96], [-1.71, 16.75, 43.26], [-6.26, 8.86, 43.51], [-6.26, 8.86, 40.35], [-1.71, 16.75, 40.27], [-1.72, 16.77, 37.2], [-6.26, 8.87, 37.24], [-6.27, 8.89, 34.21], [-1.73, 16.77, 34.09]], "relaxed_positions_A": [[-6.03, 10.47, 6.89], [-7.34, 9.13, 8.37], [-10.13, 10.03, 8.21], [-3.46, 17.69, 8.4], [-4.52, 14.54, 8.42], [-1.31, 15.05, 8.46], [-0.36, 12.27, 8.37], [-3.04, 12.43, 8.85], [-6.03, 17.32, 8.72], [-9.05, 8.76, 9.21], [-6.09, 13.98, 9.23], [-6.07, 10.51, 10.8], [-4.47, 18.82, 10.67], [-8.79, 10.29, 10.71], [-7.92, 7.77, 10.7], [-3.03, 15.78, 10.55], [-1.46, 13.44, 10.75], [-5.81, 15.51, 10.71], [-4.89, 12.98, 10.74], [-9.1, 8.76, 12.2], [-6.07, 14.02, 12.2], [-3.03, 12.26, 12.65], [-6.07, 17.52, 12.65], [-3.45, 17.63, 13.04], [-7.47, 9.22, 13.04], [-10.32, 9.94, 13.04], [-0.42, 12.37, 13.04], [-4.44, 14.48, 13.04], [-1.21, 15.2, 13.04], [-6.07, 10.51, 14.82], [-3.03, 15.77, 14.82], [-2.62, 13.91, 16.59], [-4.66, 11.8, 16.59], [-1.82, 11.08, 16.59], [-5.65, 19.16, 16.59], [-1.63, 17.06, 16.59], [-4.85, 16.34, 16.59], [-9.1, 8.76, 16.99], [-6.07, 14.02, 16.99], [-3.03, 12.26, 17.44], [-6.07, 17.52, 17.44], [-6.07, 10.51, 18.92], [-1.58, 12.77, 18.92], [-3.32, 10.75, 18.92], [-4.2, 13.27, 18.92], [-3.03, 15.77, 18.92], [-4.61, 18.03, 18.92], [-0.29, 16.0, 18.92], [-7.24, 8.02, 18.92], [-3.03, 12.26, 20.41], [-6.07, 17.52, 20.41], [-9.1, 8.76, 20.86], [-6.07, 14.02, 20.86], [-4.66, 11.8, 21.25], [-1.82, 11.08, 21.25], [-2.62, 13.91, 21.25], [-1.63, 17.06, 21.25], [-4.85, 16.34, 21.25], [-5.65, 19.16, 21.25], [-6.07, 10.51, 23.03], [-3.03, 15.77, 23.03], [-7.47, 9.22, 24.8], [-10.32, 9.94, 24.8], [-3.45, 17.63, 24.8], [-4.44, 14.48, 24.8], [-1.21, 15.2, 24.8], [-0.42, 12.37, 24.8], [-3.03, 12.26, 25.2], [-6.07, 17.52, 25.2], [-9.11, 8.76, 25.63], [-6.07, 14.02, 25.65], [-6.07, 10.51, 27.26], [-4.5, 18.71, 27.09], [-8.84, 10.25, 27.14], [-7.94, 7.73, 27.12], [-3.05, 15.76, 27.03], [-1.44, 13.55, 27.17], [-5.75, 15.53, 27.12], [-4.91, 12.99, 27.14], [-9.12, 8.73, 28.62], [-6.04, 14.0, 28.63], [-3.02, 12.05, 29.14], [-6.09, 17.71, 28.99], [-3.44, 17.53, 29.45], [-7.57, 9.25, 29.47], [-10.43, 9.8, 29.39], [-0.46, 12.42, 29.46], [-4.32, 14.34, 29.44], [-1.03, 15.29, 29.59], [-3.01, 15.71, 30.9], [-6.03, 20.98, 6.89], [4.8, 9.13, 8.37], [2.01, 10.03, 8.21], [2.61, 7.18, 8.4], [1.55, 4.03, 8.42], [-7.38, 15.05, 8.46], [-6.43, 12.27, 8.37], [-9.11, 12.43, 8.85], [0.04, 6.81, 8.72], [3.09, 8.76, 9.21], [-0.02, 3.47, 9.23], [6.07, 10.51, 10.8], [1.6, 8.31, 10.67], [3.35, 10.29, 10.71], [4.21, 7.77, 10.7], [-9.1, 15.78, 10.55], [-7.53, 13.44, 10.75], [0.26, 5.0, 10.71], [1.18, 2.47, 10.74], [3.03, 8.76, 12.2], [0.0, 3.5, 12.2], [-9.1, 12.26, 12.65], [0.0, 7.01, 12.65], [2.62, 7.12, 13.04], [4.66, 9.22, 13.04], [1.82, 9.94, 13.04], [-6.48, 12.37, 13.04], [1.63, 3.97, 13.04], [-7.28, 15.2, 13.04], [0.0, 0.0, 14.82], [3.03, 5.26, 14.82], [-8.69, 13.91, 16.59], [-10.73, 11.8, 16.59], [-7.89, 11.08, 16.59], [0.42, 8.65, 16.59], [-7.7, 17.06, 16.59], [1.21, 5.83, 16.59], [3.03, 8.76, 16.99], [0.0, 3.5, 16.99], [-9.1, 12.26, 17.44], [0.0, 7.01, 17.44], [0.0, 0.0, 18.92], [-7.64, 12.77, 18.92], [-9.39, 10.75, 18.92], [-10.27, 13.27, 18.92], [3.03, 5.26, 18.92], [1.46, 7.52, 18.92], [-6.36, 16.0, 18.92], [-7.24, 18.53, 18.92], [-9.1, 12.26, 20.41], [0.0, 7.01, 20.41], [3.03, 8.76, 20.86], [0.0, 3.5, 20.86], [-10.73, 11.8, 21.25], [-7.89, 11.08, 21.25], [-8.69, 13.91, 21.25], [-7.7, 17.06, 21.25], [1.21, 5.83, 21.25], [0.42, 8.65, 21.25], [0.0, 0.0, 23.03], [3.03, 5.26, 23.03], [4.66, 9.22, 24.8], [1.82, 9.94, 24.8], [2.62, 7.12, 24.8], [1.63, 3.97, 24.8], [-7.28, 15.2, 24.8], [-6.48, 12.37, 24.8], [-9.1, 12.26, 25.2], [0.0, 7.01, 25.2], [3.03, 8.76, 25.63], [0.0, 3.5, 25.66], [0.01, 0.01, 27.26], [1.57, 8.23, 27.1], [3.3, 10.28, 27.12], [4.2, 7.75, 27.11], [-9.1, 15.78, 27.03], [-7.51, 13.55, 27.17], [0.33, 5.04, 27.13], [1.17, 2.49, 27.14], [3.02, 8.78, 28.61], [0.08, 3.53, 28.64], [-9.09, 12.06, 29.12], [0.01, 7.23, 29.03], [2.67, 7.08, 29.47], [4.59, 9.33, 29.42], [1.73, 9.86, 29.39], [-6.55, 12.45, 29.5], [1.82, 3.89, 29.4], [-7.09, 15.32, 29.56], [-9.03, 15.73, 30.89], [0.04, 10.47, 6.89], [-1.27, 9.13, 8.37], [-4.06, 10.03, 8.21], [-3.46, 7.18, 8.4], [-4.52, 4.03, 8.42], [-1.31, 4.54, 8.46], [-0.36, 1.76, 8.37], [3.03, 12.43, 8.85], [-6.03, 6.81, 8.72], [-2.98, 8.76, 9.21], [-0.02, 13.98, 9.23], [-0.0, 10.51, 10.8], [-4.47, 8.31, 10.67], [-2.72, 10.29, 10.71], [-1.85, 7.77, 10.7], [-3.03, 5.26, 10.55], [-1.46, 2.93, 10.75], [0.26, 15.51, 10.71], [1.18, 12.98, 10.74], [-3.03, 8.76, 12.2], [0.0, 14.02, 12.2], [3.03, 12.26, 12.65], [-6.07, 7.01, 12.65], [-3.45, 7.12, 13.04], [-1.4, 9.22, 13.04], [-4.25, 9.94, 13.04], [-0.42, 1.86, 13.04], [-4.44, 3.97, 13.04], [-1.21, 4.69, 13.04], [0.0, 10.51, 14.82], [-3.03, 5.26, 14.82], [-2.62, 3.39, 16.59], [1.4, 11.8, 16.59], [4.25, 11.08, 16.59], [-5.65, 8.65, 16.59], [-1.63, 6.55, 16.59], [-4.85, 5.83, 16.59], [-3.03, 8.76, 16.99], [0.0, 14.02, 16.99], [3.03, 12.26, 17.44], [-6.07, 7.01, 17.44], [0.0, 10.51, 18.92], [-1.58, 2.26, 18.92], [2.74, 10.75, 18.92], [1.87, 13.27, 18.92], [-3.03, 5.26, 18.92], [-4.61, 7.52, 18.92], [-0.29, 5.49, 18.92], [-1.17, 8.02, 18.92], [3.03, 12.26, 20.41], [-6.07, 7.01, 20.41], [-3.03, 8.76, 20.86], [0.0, 14.02, 20.86], [1.4, 11.8, 21.25], [4.25, 11.08, 21.25], [-2.62, 3.39, 21.25], [-1.63, 6.55, 21.25], [-4.85, 5.83, 21.25], [-5.65, 8.65, 21.25], [0.0, 10.51, 23.03], [-3.03, 5.26, 23.03], [-1.4, 9.22, 24.8], [-4.25, 9.94, 24.8], [-3.45, 7.12, 24.8], [-4.44, 3.97, 24.8], [-1.21, 4.69, 24.8], [-0.42, 1.86, 24.8], [3.03, 12.26, 25.2], [-6.07, 7.01, 25.2], [-3.04, 8.77, 25.63], [-0.0, 14.02, 25.65], [0.0, 10.53, 27.27], [-4.5, 8.2, 27.08], [-2.78, 10.26, 27.14], [-1.86, 7.75, 27.12], [-3.05, 5.28, 27.01], [-1.42, 3.06, 27.21], [-5.75, 5.02, 27.13], [1.17, 13.01, 27.14], [-3.06, 8.73, 28.62], [0.04, 13.99, 28.64], [3.11, 12.09, 29.11], [-6.07, 7.16, 28.99], [-3.42, 7.0, 29.41], [-1.53, 9.29, 29.5], [-4.38, 9.79, 29.38], [-0.39, 1.97, 29.52], [-4.32, 3.85, 29.47], [-0.93, 4.83, 29.65], [-2.96, 5.18, 30.9], [-0.5, 12.54, 43.18], [-5.05, 4.66, 43.43], [-5.05, 4.66, 40.27], [-0.5, 12.54, 40.19], [-0.5, 12.52, 37.13], [-5.06, 4.65, 37.26], [-5.1, 4.64, 34.33], [-0.52, 12.54, 34.0], [4.96, 9.39, 43.18], [0.41, 1.5, 43.43], [0.41, 1.5, 40.27], [4.96, 9.39, 40.19], [4.96, 9.4, 37.13], [0.41, 1.5, 37.19], [0.41, 1.49, 34.18], [4.95, 9.39, 34.01], [0.71, 8.34, 43.18], [2.23, 10.96, 43.43], [2.23, 10.96, 40.27], [0.71, 8.34, 40.19], [0.7, 8.34, 37.12], [2.22, 10.96, 37.19], [2.21, 10.95, 34.19], [0.72, 8.29, 33.97], [-3.54, 7.29, 43.18], [-2.02, 9.91, 43.43], [-2.02, 9.91, 40.27], [-3.53, 7.28, 40.19], [-3.54, 7.29, 37.13], [-2.01, 9.9, 37.18], [-2.01, 9.89, 34.16], [-3.54, 7.25, 34.03], [-5.96, 15.7, 43.18], [-4.44, 18.32, 43.43], [-4.44, 18.32, 40.27], [-5.96, 15.69, 40.19], [-5.96, 15.7, 37.13], [-4.45, 18.33, 37.22], [-4.47, 18.38, 34.26], [-5.95, 15.72, 33.97], [1.93, 4.13, 43.18], [3.45, 6.76, 43.43], [3.45, 6.76, 40.27], [1.93, 4.13, 40.19], [1.94, 4.11, 37.16], [3.45, 6.76, 37.27], [3.45, 6.8, 34.36], [1.95, 4.12, 34.11], [-2.32, 3.08, 43.18], [-0.8, 5.71, 43.43], [-0.8, 5.71, 40.27], [-2.32, 3.08, 40.19], [-2.32, 3.06, 37.13], [-0.8, 5.7, 37.25], [-0.77, 5.69, 34.33], [-2.34, 3.08, 34.02], [-4.75, 11.49, 43.18], [-3.23, 14.12, 43.43], [-3.23, 14.12, 40.27], [-4.75, 11.49, 40.19], [-4.74, 11.48, 37.12], [-3.23, 14.12, 37.27], [-3.22, 14.08, 34.37], [-4.71, 11.49, 33.99], [-9.0, 10.44, 43.18], [-7.48, 13.07, 43.43], [-7.48, 13.07, 40.27], [-9.0, 10.44, 40.19], [-8.99, 10.45, 37.12], [-7.46, 13.07, 37.22], [-7.42, 13.04, 34.25], [-8.99, 10.46, 33.99], [-1.72, 16.75, 43.18], [-6.27, 8.86, 43.43], [-6.26, 8.86, 40.27], [-1.71, 16.75, 40.19], [-1.72, 16.76, 37.16], [-6.26, 8.87, 37.19], [-6.27, 8.89, 34.19], [-1.72, 16.76, 34.1]], "largest_force_eV_per_A": 0.069}, "notes_on_the_results": {"warnings": ["Ba₄Ta₂O₉'s bare levels, and so the dipole, are those of its partly filled plane, and may be far from a real surface's. So may the line-up, where the crystals hardly bond.", "ErSb has few states at its Fermi level, which its faces, strain or doping can therefore move, and it's calculated without spin–orbit coupling."]}, "run_times": ["structure search with the learned potential PET-MAD and D3 (350 atoms): 669 s on 16 vCPUs (AMD EPYC).", "r²SCAN+rVV10 potentials and edges of a bulk crystal in our DFT code (30 atoms): 9 s on 16 vCPUs (AMD EPYC).", "HSE06 band edges of a bulk crystal in our DFT code (30 atoms): 21 s on 60 vCPUs (AMD EPYC).", "r²SCAN+rVV10 relaxation of a slab in our DFT code (350 atoms): 1,723 s on 60 vCPUs (Intel Xeon).", "r²SCAN+rVV10 single point of a slab in our DFT code, 2 runs (270 to 350 atoms): 403 to 832 s each on 60 vCPUs (AMD EPYC, Intel Xeon).", "r²SCAN+rVV10 relaxation of a slab in our DFT code, 2 runs (80 to 270 atoms): 80 to 622 s each on 16 vCPUs (AMD EPYC, Intel Xeon).", "r²SCAN+rVV10 single point of a slab in our DFT code (80 atoms): 39 s on 16 vCPUs (AMD EPYC)."]}